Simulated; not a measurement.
{"series": "Nb clusters on monolayer MoSe₂", "what_changes": "the number of atoms", "about": "These values are gathered from the members' own records, and the series may have further members that aren't given here. A pair of members is compared in the methods that have both. The methods disagree on it if two put it in opposite orders, each by more than any stated margin, and it's otherwise too close to tell if one is within that margin. Signs are counted likewise. A percentage is null where the mean size is within the margin. Agreement between methods doesn't show that they're right.", "quantities": [{"quantity": "heaped less flat, for the whole cluster (positive if flat is lower), in eV", "methods_and_checks": ["Slab DFT in our DFT code, on the lowest flat and heaped clusters that a search with learned potentials and DFT found. Each semilocal method relaxed those, and any hybrid's or VASP's values are single points. A positive binding is a gain. One that breaks or much stretches a bond of the slab counts as reacted, and is used only where no other was found, or where most clusters react. A cluster is heaped if an atom sits on top of others, or stands over 1.2 Å above one and clearly further from the slab, so an upright one counts. Any other is called flat, and can be tilted, puckered or even three-dimensional. Either may be a saddle. This method missed our own marks against measurements. In r²SCAN+rVV10, dimers' binding on metals had a median error of 47% (0.09 eV; always guessing the measured median gives 34%), too strong in 6 of 14, with the right sign in 10 of 11 changes over 0.1 eV. Lone atoms' binding, nearly all on metals, had a median error of 26% (0.53 eV; always guessing the measured median gives 15%), too strong in 21 of 26, with the right sign in 48 of 62 changes over 0.1 eV. Whether the flat cluster of six is the lower gave the observed wetting in 50 of 59 pairs, and wrongly said 'wets' in 9 and 'does not wet' in 0, while guessing that metals alone are wetted gets 50. No nitride, silica or passivated face was among these. The search can miss a form's lowest cluster, and the slab, its mesh or a sheet's cell can be too small. A search of twice the effort from another seed, on 25 random pairs whose surface mostly stays intact, ended over 0.1 eV lower for 8 of 129 structures and as much higher for 1 (by at most 1.2 eV, or 11% of that one's binding against free atoms). It found 6 forms that the first hadn't, and missed 3. With a denser mesh (and a metal one layer thicker) or a wider sheet, the binding per atom of 12 clusters of four against free atoms moved by at most 0.09 eV (2%). Heaped less flat moved by at most 0.11 eV (10% of its mean size), but for one case whose new search missed the lowest heap, by 2.0 eV."], "members": [{"member": "2 atoms", "note": "A reacted structure lies 3.8 eV lower in r²SCAN+rVV10. Its own record lists doubts.", "r²SCAN+rVV10": 0.61, "PBEsol": 1.0, "rev-vdW-DF2": 0.75, "HSE06+D3(BJ)": 0.65}, {"member": "3 atoms", "note": "Its own record lists doubts.", "r²SCAN+rVV10": 1.42, "PBEsol": 1.62, "rev-vdW-DF2": 1.24}, {"member": "4 atoms", "note": "Its own record lists doubts.", "r²SCAN+rVV10": -0.64, "PBEsol": -0.6, "rev-vdW-DF2": -0.5, "HSE06+D3(BJ)": -0.75}, {"member": "5 atoms", "note": "Its flat form's atoms differ in height by 0.9 Å, so that form isn't a level layer. Its own record lists doubts.", "r²SCAN+rVV10": -1.67, "PBEsol": -1.64, "rev-vdW-DF2": -1.64}, {"member": "6 atoms", "note": "Its own record lists doubts.", "r²SCAN+rVV10": -2.57, "PBEsol": -2.62, "rev-vdW-DF2": -2.36, "HSE06+D3(BJ)": -2.41}], "agreement": {"margin": 0.05, "all methods": {"on_each_member's_sign": {"agree": 5, "disagree": 0}, "on_each_pair's_order": {"agree": 10, "disagree": 0}}, "PBEsol against r²SCAN+rVV10": {"on_each_member's_sign": {"agree": 5, "disagree": 0}, "on_each_pair's_order": {"agree": 10, "disagree": 0}, "mean_difference": 0.122, "mean_absolute_difference_as_percent_of_the_mean_size": 10.3, "mean_absolute_difference_in_changes_between_members_as_percent_of_their_mean_size": 10.2}, "rev-vdW-DF2 against r²SCAN+rVV10": {"on_each_member's_sign": {"agree": 5, "disagree": 0}, "on_each_pair's_order": {"agree": 10, "disagree": 0}, "mean_difference": 0.068, "mean_absolute_difference_as_percent_of_the_mean_size": 10.1, "mean_absolute_difference_in_changes_between_members_as_percent_of_their_mean_size": 8.7}, "HSE06+D3(BJ) against r²SCAN+rVV10": {"on_each_member's_sign": {"agree": 3, "disagree": 0}, "on_each_pair's_order": {"agree": 3, "disagree": 0}, "mean_difference": 0.03, "mean_absolute_difference_as_percent_of_the_mean_size": 8.1, "mean_absolute_difference_in_changes_between_members_as_percent_of_their_mean_size": 8.5}}}, {"quantity": "binding of the last atom, against a lone adatom, in eV", "methods_and_checks": ["Slab DFT in our DFT code, on the lowest flat and heaped clusters that a search with learned potentials and DFT found. Each semilocal method relaxed those, and any hybrid's or VASP's values are single points. A positive binding is a gain. One that breaks or much stretches a bond of the slab counts as reacted, and is used only where no other was found, or where most clusters react. A cluster is heaped if an atom sits on top of others, or stands over 1.2 Å above one and clearly further from the slab, so an upright one counts. Any other is called flat, and can be tilted, puckered or even three-dimensional. Either may be a saddle. This method missed our own marks against measurements. In r²SCAN+rVV10, dimers' binding on metals had a median error of 47% (0.09 eV; always guessing the measured median gives 34%), too strong in 6 of 14, with the right sign in 10 of 11 changes over 0.1 eV. Lone atoms' binding, nearly all on metals, had a median error of 26% (0.53 eV; always guessing the measured median gives 15%), too strong in 21 of 26, with the right sign in 48 of 62 changes over 0.1 eV. Whether the flat cluster of six is the lower gave the observed wetting in 50 of 59 pairs, and wrongly said 'wets' in 9 and 'does not wet' in 0, while guessing that metals alone are wetted gets 50. No nitride, silica or passivated face was among these. The search can miss a form's lowest cluster, and the slab, its mesh or a sheet's cell can be too small. A search of twice the effort from another seed, on 25 random pairs whose surface mostly stays intact, ended over 0.1 eV lower for 8 of 129 structures and as much higher for 1 (by at most 1.2 eV, or 11% of that one's binding against free atoms). It found 6 forms that the first hadn't, and missed 3. With a denser mesh (and a metal one layer thicker) or a wider sheet, the binding per atom of 12 clusters of four against free atoms moved by at most 0.09 eV (2%). Heaped less flat moved by at most 0.11 eV (10% of its mean size), but for one case whose new search missed the lowest heap, by 2.0 eV."], "members": [{"member": "2 atoms", "note": "A reacted structure lies 3.8 eV lower in r²SCAN+rVV10. Its own record lists doubts.", "r²SCAN+rVV10": 1.45, "HSE06+D3(BJ)": 1.2}, {"member": "3 atoms", "note": "Its own record lists doubts.", "r²SCAN+rVV10": 3.14}, {"member": "4 atoms", "note": "Its own record lists doubts.", "r²SCAN+rVV10": 2.61}, {"member": "5 atoms", "note": "Its flat form's atoms differ in height by 0.9 Å, so that form isn't a level layer. Its own record lists doubts.", "r²SCAN+rVV10": 3.11}, {"member": "6 atoms", "note": "Its own record lists doubts.", "r²SCAN+rVV10": 3.17}]}, {"quantity": "energy per atom over the bulk metal, in eV", "methods_and_checks": ["Slab DFT in our DFT code, on the lowest flat and heaped clusters that a search with learned potentials and DFT found. Each semilocal method relaxed those, and any hybrid's or VASP's values are single points. A positive binding is a gain. One that breaks or much stretches a bond of the slab counts as reacted, and is used only where no other was found, or where most clusters react. A cluster is heaped if an atom sits on top of others, or stands over 1.2 Å above one and clearly further from the slab, so an upright one counts. Any other is called flat, and can be tilted, puckered or even three-dimensional. Either may be a saddle. This method missed our own marks against measurements. In r²SCAN+rVV10, dimers' binding on metals had a median error of 47% (0.09 eV; always guessing the measured median gives 34%), too strong in 6 of 14, with the right sign in 10 of 11 changes over 0.1 eV. Lone atoms' binding, nearly all on metals, had a median error of 26% (0.53 eV; always guessing the measured median gives 15%), too strong in 21 of 26, with the right sign in 48 of 62 changes over 0.1 eV. Whether the flat cluster of six is the lower gave the observed wetting in 50 of 59 pairs, and wrongly said 'wets' in 9 and 'does not wet' in 0, while guessing that metals alone are wetted gets 50. No nitride, silica or passivated face was among these. The search can miss a form's lowest cluster, and the slab, its mesh or a sheet's cell can be too small. A search of twice the effort from another seed, on 25 random pairs whose surface mostly stays intact, ended over 0.1 eV lower for 8 of 129 structures and as much higher for 1 (by at most 1.2 eV, or 11% of that one's binding against free atoms). It found 6 forms that the first hadn't, and missed 3. With a denser mesh (and a metal one layer thicker) or a wider sheet, the binding per atom of 12 clusters of four against free atoms moved by at most 0.09 eV (2%). Heaped less flat moved by at most 0.11 eV (10% of its mean size), but for one case whose new search missed the lowest heap, by 2.0 eV."], "members": [{"member": "2 atoms", "note": "A reacted structure lies 3.8 eV lower in r²SCAN+rVV10. Its own record lists doubts.", "r²SCAN+rVV10": 3.86, "PBEsol": 3.77, "rev-vdW-DF2": 3.7}, {"member": "3 atoms", "note": "Its own record lists doubts.", "r²SCAN+rVV10": 3.06, "PBEsol": 3.02, "rev-vdW-DF2": 2.99}, {"member": "4 atoms", "note": "Its own record lists doubts.", "r²SCAN+rVV10": 2.79, "PBEsol": 2.8, "rev-vdW-DF2": 2.73}, {"member": "5 atoms", "note": "Its flat form's atoms differ in height by 0.9 Å, so that form isn't a level layer. Its own record lists doubts.", "r²SCAN+rVV10": 2.53, "rev-vdW-DF2": 2.44}, {"member": "6 atoms", "note": "Its own record lists doubts.", "r²SCAN+rVV10": 2.34, "PBEsol": 2.32, "rev-vdW-DF2": 2.27}]}]}